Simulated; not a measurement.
{"material": "P31c Si₃N₄(10-10) on Ia-3 Gd₂O₃(110)", "family": "junctions of semiconductors and insulators", "design": {"substrate": "Gd2O3", "film": "Si3N4 P31c", "fit": 1}, "method": "One abrupt interface between two stoichiometric slabs in vacuum, at 0 K, with the film strained to the substrate. Indices are on the axes of each space group's standard setting. Each crystal was relaxed beforehand in r²SCAN+rVV10 in VASP. The learned potential PET-MAD ranked its faces and endings, and with D3 chose the arrangement, and but for magnetic metals and some other magnets set the film's thinning and inner displacements and each slab's far face, which DFT holds as they are. r²SCAN+rVV10 in our DFT code (PAW, 480 eV, dipole correction) relaxed up to 6 Å on each side of the interface, and the same atoms of each slab alone, for up to three pairs of endings. The values are those of the pair with the highest work of separation less the cost of its two cuts, which is the potential's less what the bare slabs gain in DFT. Band edges are those of the unstrained bulk crystals in HSE06, plus any spin–orbit shift from r²SCAN in VASP, lined up by the atoms' potentials in each slab's middle, and followed to the interface along any field there.", "check_against_measurements": {"summary": "The valence offsets were compared with published measurements on 103 pairs, whatever face was measured, and the conduction offsets on 40, many of them derived from measured gaps. They were 0.91 and 0.93 eV off (root mean square). Half of the valence offsets were within 0.38 eV, but 19 missed by over 1 eV, and the worst by 3.9 eV. Sorted afterwards, those with a face that is said to be made neutral by a partly filled plane, or with a warning of a field, did no better than predicting no change, and those with a gap of over 6 eV were about 1.2 eV off. The work and the dipole are unchecked. About a fifth of the library was added after this comparison: most of its magnets, ordered alloys and semimetals, every crystal of over 24 atoms, and those with Pr, Nd or a noble gas.", "properties": {"valence offset": {"bar": "missed, with a mean error in a change of 0.92 eV, against a bar of 0.35 and 1.76 for predicting no change", "least_change_taken_as_resolved": "0.95 eV"}, "conduction offset": {"bar": "missed, with a mean error in a change of 0.70 eV, against a bar of 0.35 and 1.42 for predicting no change", "least_change_taken_as_resolved": "0.95 eV"}}}, "known_limit": "Where our DFT code holds a lanthanide's 4f shell in the core, it uses pslibrary's PAW files with an added f projector. That projector was set by agreement with VASP, so a repeat in VASP isn't wholly independent.", "warnings": ["The 4f electrons of Gd are held in the core, as for a trivalent atom, by pslibrary's PAW files with an added f projector that was set by agreement with VASP.", "Only those faces of Gd₂O₃ that have small cells were tried, so it may have one of lower energy.", "Only those faces of Si₃N₄ that have small cells were tried, so it may have one of lower energy.", "Nothing tests how far the two crystals would react in time, or whether this interface could be grown. Other faces, endings or oxygen contents can give very different values."], "caution": "Some of these results are doubtful; see the notes after them.", "substrate": {"formula": "Gd2O3", "space_group": "Ia-3", "lattice_lengths_A": [10.717, 10.717, 10.717], "face": "(110)", "cells_in_the_ending": 1, "outer_planes_before_relaxing": "Gd₃O₃, GdO₃ at 0.4 Å, GdO₃ at 1.9 Å, Gd₃O₂ at 2.2 Å", "on_the_relaxed_bare_face": "each element's outermost atom lies at a depth of 0.0 Å for O and 0.0 Å for Gd", "hse06_gap_eV": 5.39, "r2scan_rvv10_gap_without_spin_orbit_coupling_eV": 4.34, "spin_orbit_coupling_included": true, "bare_ionisation_energy_eV": 5.69, "bare_electron_affinity_eV": 0.3}, "film": {"formula": "Si3N4", "space_group": "P31c", "lattice_lengths_A": [7.744, 7.744, 5.614], "face": "(10-10)", "cells_in_the_ending": 1, "outer_planes_before_relaxing": "Si, SiN at 0.7 Å, N₄ at 1.2 Å, Si at 1.7 Å (the cut goes through a plane of Si₂, and leaves it partly filled, with Si)", "on_the_relaxed_bare_face": "each element's outermost atom lies at a depth of 0.0 Å for Si and 0.1 Å for N", "note": "The lattice lengths are the unstrained crystal's, and the bare levels the strained film's.", "hse06_gap_eV": 6.14, "r2scan_rvv10_gap_without_spin_orbit_coupling_eV": 5.31, "spin_orbit_coupling_included": false, "bare_ionisation_energy_eV": 6.34, "bare_electron_affinity_eV": 0.2}, "fit": "2 cells of Si₃N₄(10-10) on 1 of Gd₂O₃(110), with [1-213] along [1-1-1], in 81.2 Å² and 268 atoms; the film is strained by −2.1% and −4.5% in the plane and +2.1% along its normal", "values": {"valence_offset_eV": 1.69, "conduction_offset_eV": 2.44, "work_of_separation_J_per_m2": 2.8, "shortest_distance_across_A": 1.62, "interface_dipole_eV": 2.34, "alignment": "staggered (type II), with the lower conduction edge in Gd₂O₃ and the higher valence edge in Si₃N₄"}, "standard_errors": {"work_of_separation_J_per_m2": 0.04, "valence_offset_eV": 0.08, "conduction_offset_eV": 0.08, "interface_dipole_eV": 0.02}, "definitions": {"valence_offset_eV": "The film's valence edge less the substrate's.", "conduction_offset_eV": "The film's conduction edge less the substrate's.", "work_of_separation_J_per_m2": "The energy to part the interface into two relaxed slabs, with the film still strained.", "shortest_distance_across_A": "The shortest distance between an atom of the substrate and one of the film.", "interface_dipole_eV": "How far joining raises the film's levels against the substrate's, from where a common vacuum level puts them.", "standard_errors": "Rough allowances for tied endings, a field in a slab, charge in r²SCAN's bands or a semimetal's gap on the k-mesh. They aren't statistical, and leave out the method's own error."}, "search": ["the learned potential PET-MAD, with D3's dispersion, relaxed 128 placings of 4 pairs of endings, and has a work of separation of 2.91 J/m² for this one", "Gd₂O₃ ends, before relaxing and in one cell of its face, in Gd₃O₃, GdO₃ at 0.4 Å, GdO₃ at 1.9 Å, Gd₃O₂ at 2.2 Å", "Si₃N₄ ends, before relaxing and in one cell of its face, in Si, SiN at 0.7 Å, N₄ at 1.2 Å, Si at 1.7 Å (the cut goes through a plane of Si₂, and leaves it partly filled, with Si)", "the potential has no spin, and was given Y in place of Gd"], "other_endings": ["in the same DFT with Gd₂O₃ ending in GdO₃, Gd₃O₂ at 0.4 Å, O at 0.6 Å, Gd₃O₃ at 2.1 Å, which ranks 0.09 J/m² behind: valence offset +1.84 eV, conduction offset +2.60 eV, dipole +2.29 eV and work of separation 2.71 J/m², with a bare ionisation energy of 5.90 eV for Gd₂O₃ and Si–O nearest across (its joined cell's furthest atom, of O, moved 1.68 Å; less sure, for states deep in a bare slab's gap and a rearranged joined cell)", "in the same DFT with Gd₂O₃ ending in GdO₃, Gd₃O₂ at 0.4 Å, O at 0.6 Å, Gd₃O₃ at 2.1 Å and Si₃N₄ ending in N₂, Si₂N at 0.5 Å, Si at 1.1 Å, Si at 1.7 Å (the cut goes through a plane of N₄, and leaves it partly filled, with N₂), which ranks 0.63 J/m² behind: valence offset −0.13 eV, conduction offset +0.62 eV, dipole +2.25 eV and work of separation 1.84 J/m², with a bare ionisation energy of 5.90 eV for Gd₂O₃, a bare ionisation energy of 8.28 eV for Si₃N₄ and Si–O nearest across (its joined cell's furthest atom, of N, moved 1.42 Å; less sure, for a rearranged joined cell and a rearranged bare slab)", "another pair of endings ties with the first, in this ranking or in the potential's alone, so its values could have come first"], "bonding": "shortest distance across 1.62 Å (Si–O, the film's atom first); contacts within 1.17 times their covalent radii and 0.7 Å of both atoms' shortest: Si–O 3.7 per nm² at 1.62–1.68 Å, N–Gd 9.9 per nm² at 2.34–3.08 Å, Si–Gd 2.5 per nm² at 2.96–3.34 Å", "structure": {"cell_A": [[9.281, 0.0, 0.0], [-3.094, 8.75, 0.0], [0.0, 0.0, 51.84]], "symbols": "O Gd O O Gd Gd O O Gd O Gd O O O Gd Gd O O O Gd O Gd O O Gd Gd O O Gd O Gd O O O Gd Gd O O O Gd O Gd O O Gd Gd O O Gd O Gd O O O Gd Gd O O O Gd O Gd O O Gd Gd O O Gd O Gd O O O Gd Gd O O O Gd O Gd O O Gd Gd O O Gd O Gd O O O Gd Gd O O O Gd Si Si N N N N N Si Si Si Si N N N N N N Si Si Si Si N N N N N Si Si Si Si N N N N N Si Si Si Si N N N N N N Si Si Si Si N N N N N Si Si Si Si N N N N N Si Si Si Si N N N N N N Si Si Si Si N N N N N Si Si Si Si N N N N N Si Si Si Si N N N N N N Si Si Si Si N N N N N Si Si Si Si N N N N N Si Si Si Si N N N N N N Si Si Si Si N N N N N Si Si Si Si N N N N N Si Si Si Si N N N N N N Si Si Si Si N N N N N Si Si", "substrate_atoms": 100, "positions_from_the_learned_potential_A": [[0.88, 4.3, 6.77], [4.34, 0.21, 6.96], [3.85, 2.33, 6.83], [6.72, 5.98, 7.0], [1.56, 2.26, 7.14], [4.66, 6.6, 7.15], [2.48, 7.08, 7.05], [-0.64, 2.02, 7.34], [-1.24, 4.23, 7.3], [2.29, 0.02, 7.37], [1.75, 5.41, 8.46], [5.31, 7.93, 8.67], [5.32, 0.85, 8.75], [4.09, 5.29, 8.74], [4.47, 3.04, 8.84], [-1.75, 7.35, 8.75], [6.68, 3.42, 8.97], [2.13, 3.16, 9.04], [-0.47, 5.47, 8.98], [7.56, 1.28, 9.07], [-0.74, 8.64, 10.38], [4.43, 6.73, 10.51], [2.1, 6.54, 10.46], [-0.47, 2.34, 10.64], [-1.54, 4.38, 10.72], [4.63, 0.0, 10.73], [6.66, 6.42, 10.78], [4.1, 2.22, 10.96], [1.75, 2.04, 10.95], [6.93, 0.08, 11.04], [-1.35, 7.52, 12.32], [6.68, 3.27, 12.39], [4.1, 5.64, 12.41], [-0.49, 5.32, 12.49], [1.74, 5.74, 12.56], [7.93, 1.37, 12.56], [2.08, 3.5, 12.63], [0.86, 7.94, 12.71], [0.86, 0.82, 12.73], [4.45, 3.42, 12.8], [3.95, 8.74, 14.14], [7.54, 4.51, 14.22], [-2.35, 6.8, 14.23], [3.83, 1.87, 14.36], [4.64, 6.56, 14.45], [1.55, 2.19, 14.45], [-0.74, 2.5, 14.55], [2.35, 6.32, 14.68], [1.74, 8.61, 14.69], [5.33, 4.38, 14.77], [7.93, 0.96, 16.11], [2.24, 3.55, 16.18], [-0.86, 5.19, 16.2], [1.01, 0.88, 16.28], [-1.74, 7.38, 16.35], [4.45, 3.01, 16.35], [0.49, 7.81, 16.42], [5.18, 7.49, 16.5], [5.7, 1.11, 16.52], [1.35, 5.61, 16.59], [5.45, 4.3, 17.92], [1.35, 2.32, 18.01], [8.27, 2.14, 18.02], [2.6, 6.7, 18.15], [4.64, 0.0, 18.24], [-1.55, 4.38, 18.24], [3.58, 2.05, 18.34], [-2.08, 6.61, 18.47], [4.83, 6.43, 18.48], [0.74, 4.45, 18.56], [4.86, 3.14, 19.86], [0.47, 7.64, 19.96], [0.99, 1.23, 19.93], [5.7, 0.95, 20.02], [7.91, 1.37, 20.11], [1.78, 5.75, 20.06], [5.15, 7.87, 20.22], [7.08, 3.57, 20.22], [3.99, 5.19, 20.29], [-1.76, 7.8, 20.32], [1.0, 4.36, 21.62], [4.47, 0.11, 21.73], [3.77, 2.38, 21.71], [6.85, 6.33, 21.91], [1.54, 2.18, 21.88], [4.64, 6.51, 21.97], [2.41, 6.87, 22.04], [-0.66, 1.97, 22.2], [-1.3, 4.36, 22.1], [2.21, 0.03, 22.38], [1.7, 5.45, 23.52], [4.98, 7.83, 23.84], [5.54, 0.88, 23.46], [4.18, 5.07, 23.85], [4.6, 2.76, 23.76], [-1.65, 7.37, 23.83], [6.57, 3.44, 23.38], [1.72, 3.11, 23.94], [-0.35, 5.79, 23.58], [7.49, 1.62, 24.04], [-0.11, 1.24, 45.07], [5.8, 6.75, 44.36], [4.19, 6.76, 44.89], [6.19, 8.47, 44.49], [6.68, 5.46, 44.68], [7.98, 2.28, 44.47], [-0.15, 4.82, 44.13], [-0.01, 3.24, 43.83], [0.78, 5.94, 43.3], [6.2, 8.62, 42.7], [-1.62, 5.44, 43.34], [-0.56, 6.69, 42.6], [5.97, 6.98, 42.53], [0.29, 2.96, 42.15], [1.83, 5.21, 42.13], [4.53, 4.81, 42.08], [7.26, 4.4, 41.97], [-0.46, 8.06, 41.63], [4.7, 6.42, 41.58], [-0.75, 3.74, 41.05], [1.62, 5.36, 40.45], [7.88, 2.59, 39.98], [0.08, 4.79, 40.0], [-0.78, 7.94, 39.91], [4.74, 6.31, 39.86], [8.92, 0.05, 39.53], [1.28, 0.38, 39.23], [0.51, 7.48, 38.87], [5.15, 7.48, 38.68], [-0.27, 4.75, 38.32], [7.37, 4.43, 38.02], [0.1, 6.31, 37.69], [0.76, 3.56, 37.64], [4.76, 4.78, 37.55], [6.32, 6.97, 37.52], [6.29, 5.35, 37.06], [-2.26, 8.13, 36.49], [0.08, 6.46, 35.97], [4.2, 8.1, 35.96], [8.8, 0.11, 35.67], [-0.03, 4.86, 35.39], [6.52, 5.2, 35.35], [-1.21, 7.39, 35.35], [7.7, 2.68, 35.31], [4.16, 6.67, 35.04], [-0.44, 1.54, 34.74], [-1.46, 4.27, 34.73], [5.47, 5.95, 34.22], [-1.44, 7.54, 33.64], [4.78, 4.79, 33.18], [6.3, 6.97, 33.16], [8.5, 1.37, 33.06], [-1.45, 4.12, 33.01], [-0.36, 6.62, 32.69], [1.28, 6.94, 32.39], [0.51, 0.92, 32.02], [-1.04, 5.29, 31.83], [5.92, 6.94, 31.47], [4.28, 6.62, 31.17], [-2.96, 8.5, 30.85], [6.99, 5.77, 30.75], [7.81, 2.63, 30.71], [0.15, 4.78, 30.73], [0.07, 3.18, 30.24], [0.84, 5.91, 29.66], [-3.01, 8.62, 29.14], [-1.96, 5.88, 29.03], [-0.4, 6.56, 28.67], [6.15, 7.04, 28.57], [3.44, 7.35, 28.53], [8.04, 0.8, 28.59], [4.65, 4.78, 28.43], [7.21, 4.52, 28.0], [0.05, 7.62, 27.36], [4.73, 6.39, 27.96], [-0.79, 3.68, 27.25], [1.6, 5.36, 26.92], [7.73, 2.56, 26.3], [0.34, 4.41, 26.22], [-0.96, 7.81, 26.01], [4.78, 6.35, 26.22], [8.96, 0.22, 25.94], [1.23, 0.33, 26.52], [4.72, 7.82, 25.43], [2.98, 5.62, 45.07], [2.71, 2.38, 44.36], [1.1, 2.38, 44.89], [3.1, 4.1, 44.49], [3.58, 1.08, 44.68], [1.79, 6.65, 44.47], [6.04, 0.45, 44.13], [3.09, 7.62, 43.83], [6.97, 1.56, 43.3], [3.1, 4.25, 42.7], [4.57, 1.07, 43.34], [5.63, 2.31, 42.6], [2.88, 2.6, 42.53], [3.38, 7.34, 42.15], [8.01, 0.83, 42.13], [1.44, 0.44, 42.08], [4.17, 0.02, 41.97], [5.73, 3.69, 41.63], [1.61, 2.05, 41.58], [2.34, 8.12, 41.05], [7.81, 0.98, 40.45], [1.69, 6.97, 39.98], [6.27, 0.42, 40.0], [5.4, 3.56, 39.91], [1.64, 1.94, 39.86], [2.73, 4.43, 39.53], [4.37, 4.75, 39.23], [6.69, 3.11, 38.87], [2.05, 3.1, 38.68], [5.92, 0.38, 38.32], [4.28, 0.05, 38.02], [6.29, 1.94, 37.69], [3.86, 7.94, 37.64], [1.66, 0.41, 37.55], [3.23, 2.6, 37.52], [3.2, 0.98, 37.06], [3.92, 3.76, 36.49], [6.27, 2.08, 35.97], [1.11, 3.72, 35.96], [2.62, 4.48, 35.67], [6.15, 0.49, 35.39], [3.42, 0.82, 35.35], [4.97, 3.01, 35.35], [1.51, 7.05, 35.31], [1.07, 2.29, 35.04], [2.65, 5.91, 34.74], [1.63, 8.64, 34.73], [2.38, 1.57, 34.22], [4.75, 3.16, 33.64], [1.68, 0.41, 33.18], [3.21, 2.6, 33.16], [2.31, 5.75, 33.06], [1.64, 8.5, 33.01], [5.82, 2.24, 32.69], [7.46, 2.56, 32.39], [3.6, 5.29, 32.02], [5.15, 0.92, 31.83], [2.82, 2.57, 31.47], [1.19, 2.24, 31.17], [3.23, 4.12, 30.88], [3.87, 1.36, 30.78], [1.65, 6.98, 30.7], [6.31, 0.42, 30.68], [3.19, 7.54, 30.21], [6.97, 1.6, 29.64], [3.25, 4.25, 29.17], [4.21, 1.47, 29.07], [5.71, 2.25, 28.69], [3.04, 2.65, 28.68], [0.24, 3.04, 28.56], [1.92, 5.14, 28.6], [1.41, 0.46, 28.29], [4.19, 0.12, 28.04], [5.73, 3.64, 27.61], [1.6, 2.14, 28.07], [2.44, 8.1, 27.31], [7.77, 1.05, 26.93], [1.46, 6.96, 26.54], [6.56, 0.06, 26.16], [5.14, 3.51, 26.0], [1.73, 1.95, 26.36], [2.68, 4.62, 25.85], [4.32, 4.88, 25.51], [1.56, 3.36, 25.53]], "relaxed_positions_A": [[0.88, 4.3, 6.77], [4.34, 0.21, 6.96], [3.85, 2.33, 6.83], [6.72, 5.98, 7.0], [1.56, 2.26, 7.14], [4.66, 6.6, 7.15], [2.48, 7.08, 7.05], [-0.64, 2.02, 7.34], [-1.24, 4.23, 7.3], [2.29, 0.02, 7.37], [1.75, 5.41, 8.46], [5.31, 7.93, 8.67], [5.32, 0.85, 8.75], [4.09, 5.29, 8.74], [4.47, 3.04, 8.84], [-1.75, 7.35, 8.75], [6.68, 3.42, 8.97], [2.13, 3.16, 9.04], [-0.47, 5.47, 8.98], [7.56, 1.28, 9.07], [-0.74, 8.64, 10.38], [4.43, 6.73, 10.51], [2.1, 6.54, 10.46], [-0.47, 2.34, 10.64], [-1.54, 4.38, 10.72], [4.63, 0.0, 10.73], [6.66, 6.42, 10.78], [4.1, 2.22, 10.96], [1.75, 2.04, 10.95], [6.93, 0.08, 11.04], [-1.35, 7.52, 12.32], [6.68, 3.27, 12.39], [4.1, 5.64, 12.41], [-0.49, 5.32, 12.49], [1.74, 5.74, 12.56], [7.93, 1.37, 12.56], [2.08, 3.5, 12.63], [0.86, 7.94, 12.71], [0.86, 0.82, 12.73], [4.45, 3.42, 12.8], [3.95, 8.74, 14.14], [7.54, 4.51, 14.22], [-2.35, 6.8, 14.23], [3.83, 1.87, 14.36], [4.64, 6.56, 14.45], [1.55, 2.19, 14.45], [-0.74, 2.5, 14.55], [2.35, 6.32, 14.68], [1.74, 8.61, 14.69], [5.33, 4.38, 14.77], [7.93, 0.96, 16.11], [2.24, 3.55, 16.18], [-0.86, 5.19, 16.2], [1.01, 0.88, 16.28], [-1.74, 7.38, 16.35], [4.45, 3.01, 16.35], [0.49, 7.81, 16.42], [5.18, 7.49, 16.5], [5.7, 1.11, 16.52], [1.35, 5.61, 16.59], [5.45, 4.3, 17.92], [1.35, 2.32, 18.01], [8.27, 2.14, 18.02], [2.6, 6.7, 18.15], [4.64, 0.0, 18.24], [-1.55, 4.38, 18.24], [3.58, 2.05, 18.34], [-2.08, 6.61, 18.47], [4.83, 6.43, 18.48], [0.74, 4.45, 18.56], [4.85, 3.13, 19.93], [0.46, 7.63, 19.98], [0.98, 1.24, 19.97], [5.69, 0.94, 20.06], [7.9, 1.37, 20.16], [1.76, 5.74, 20.13], [5.15, 7.86, 20.25], [7.08, 3.58, 20.25], [3.96, 5.19, 20.31], [-1.77, 7.79, 20.39], [0.96, 4.4, 21.74], [4.44, 0.11, 21.79], [3.76, 2.38, 21.78], [6.84, 6.35, 21.98], [1.51, 2.21, 21.95], [4.62, 6.48, 22.07], [2.38, 6.86, 22.12], [-0.71, 1.96, 22.27], [-1.35, 4.36, 22.2], [2.2, 0.03, 22.46], [1.65, 5.5, 23.71], [4.98, 7.84, 23.93], [5.45, 0.82, 23.61], [4.25, 5.08, 23.95], [4.45, 2.69, 23.93], [-1.72, 7.42, 23.98], [6.43, 3.39, 23.37], [1.76, 3.12, 24.04], [-0.43, 5.8, 23.72], [7.42, 1.63, 24.17], [-0.01, 1.25, 45.2], [5.9, 6.76, 44.49], [4.29, 6.76, 45.01], [6.29, 8.47, 44.62], [6.78, 5.46, 44.8], [8.08, 2.28, 44.59], [-0.05, 4.83, 44.25], [0.09, 3.25, 43.96], [0.88, 5.94, 43.42], [6.3, 8.63, 42.82], [-1.52, 5.44, 43.46], [-0.46, 6.69, 42.73], [6.07, 6.98, 42.66], [0.39, 2.97, 42.27], [1.92, 5.21, 42.26], [4.63, 4.82, 42.21], [7.36, 4.4, 42.1], [-0.36, 8.06, 41.75], [4.8, 6.42, 41.7], [-0.65, 3.75, 41.17], [1.72, 5.36, 40.57], [7.98, 2.6, 40.1], [0.18, 4.79, 40.12], [-0.69, 7.94, 40.03], [4.84, 6.31, 39.98], [9.02, 0.06, 39.66], [1.37, 0.38, 39.36], [0.6, 7.49, 39.0], [5.25, 7.48, 38.8], [-0.17, 4.76, 38.44], [7.47, 4.43, 38.14], [0.2, 6.32, 37.82], [0.86, 3.57, 37.77], [4.86, 4.79, 37.67], [6.42, 6.98, 37.64], [6.39, 5.35, 37.19], [-2.16, 8.14, 36.61], [0.18, 6.46, 36.1], [4.3, 8.1, 36.08], [8.9, 0.11, 35.79], [0.06, 4.87, 35.52], [6.62, 5.2, 35.48], [-1.12, 7.39, 35.47], [7.8, 2.68, 35.43], [4.26, 6.67, 35.16], [-0.34, 1.54, 34.87], [-1.36, 4.27, 34.85], [5.57, 5.95, 34.34], [-1.34, 7.54, 33.76], [4.87, 4.79, 33.3], [6.4, 6.98, 33.28], [8.6, 1.38, 33.18], [-1.35, 4.13, 33.13], [-0.26, 6.62, 32.81], [1.37, 6.94, 32.51], [0.6, 0.92, 32.15], [-0.94, 5.29, 31.95], [6.02, 6.95, 31.59], [4.38, 6.62, 31.29], [-2.87, 8.5, 30.97], [7.09, 5.79, 30.87], [7.91, 2.63, 30.83], [0.25, 4.79, 30.84], [0.17, 3.18, 30.36], [0.94, 5.91, 29.78], [-2.9, 8.62, 29.26], [-1.85, 5.89, 29.15], [-0.29, 6.55, 28.76], [6.26, 7.04, 28.67], [3.54, 7.37, 28.65], [8.15, 0.81, 28.7], [4.75, 4.79, 28.53], [7.31, 4.51, 28.12], [0.16, 7.61, 27.46], [4.84, 6.4, 28.08], [-0.68, 3.7, 27.37], [1.73, 5.36, 27.04], [7.87, 2.57, 26.39], [0.45, 4.44, 26.34], [-0.82, 7.83, 26.1], [4.86, 6.36, 26.33], [9.08, 0.2, 26.02], [1.35, 0.32, 26.63], [4.79, 7.83, 25.54], [3.08, 5.62, 45.2], [2.8, 2.38, 44.49], [1.2, 2.39, 45.01], [3.2, 4.1, 44.62], [3.68, 1.09, 44.8], [1.89, 6.66, 44.59], [6.14, 0.45, 44.25], [3.19, 7.62, 43.96], [7.07, 1.57, 43.42], [3.2, 4.25, 42.82], [4.67, 1.07, 43.46], [5.73, 2.32, 42.73], [2.98, 2.61, 42.66], [3.48, 7.34, 42.27], [8.11, 0.83, 42.26], [1.54, 0.44, 42.21], [4.27, 0.03, 42.1], [5.83, 3.69, 41.75], [1.7, 2.05, 41.7], [2.44, 8.12, 41.17], [7.91, 0.98, 40.57], [1.79, 6.97, 40.1], [6.37, 0.42, 40.12], [5.5, 3.57, 40.03], [1.74, 1.94, 39.98], [2.83, 4.43, 39.66], [4.47, 4.76, 39.36], [6.79, 3.11, 39.0], [2.15, 3.11, 38.8], [6.02, 0.38, 38.44], [4.38, 0.06, 38.14], [6.38, 1.94, 37.82], [3.96, 7.94, 37.77], [1.76, 0.41, 37.67], [3.32, 2.6, 37.64], [3.3, 0.98, 37.19], [4.02, 3.76, 36.61], [6.37, 2.08, 36.1], [1.21, 3.73, 36.08], [2.72, 4.48, 35.79], [6.25, 0.49, 35.52], [3.52, 0.83, 35.48], [5.07, 3.02, 35.47], [1.61, 7.06, 35.43], [1.17, 2.3, 35.16], [2.75, 5.91, 34.87], [1.73, 8.65, 34.85], [2.47, 1.58, 34.34], [4.85, 3.17, 33.76], [1.78, 0.41, 33.3], [3.31, 2.6, 33.28], [2.41, 5.75, 33.18], [1.74, 8.5, 33.13], [5.92, 2.24, 32.81], [7.56, 2.57, 32.51], [3.7, 5.3, 32.15], [5.25, 0.92, 31.95], [2.92, 2.57, 31.59], [1.28, 2.25, 31.29], [3.33, 4.12, 31.0], [3.97, 1.37, 30.9], [1.75, 6.99, 30.82], [6.41, 0.42, 30.79], [3.29, 7.55, 30.34], [7.08, 1.6, 29.75], [3.36, 4.25, 29.29], [4.31, 1.48, 29.19], [5.82, 2.25, 28.79], [3.15, 2.65, 28.78], [0.35, 3.05, 28.67], [2.04, 5.15, 28.71], [1.51, 0.47, 28.39], [4.29, 0.12, 28.15], [5.83, 3.65, 27.72], [1.7, 2.15, 28.18], [2.56, 8.11, 27.43], [7.91, 1.07, 27.03], [1.59, 6.96, 26.63], [6.66, 0.09, 26.28], [5.27, 3.53, 26.1], [1.83, 1.95, 26.46], [2.79, 4.6, 25.95], [4.43, 4.89, 25.61], [1.63, 3.36, 25.64]], "largest_force_eV_per_A": 0.067}, "notes_on_the_results": {"warnings": ["Alone, the slab of Si₃N₄ has states deep in its gap, as a face that isn't fully reconstructed does. Its bare levels, the dipole and the work may therefore be far from a real surface's, and so may the line-up where the crystals hardly bond."]}, "run_times": ["structure search with the learned potential PET-MAD and D3 (268 atoms): 1,543 s on 16 vCPUs (AMD EPYC).", "r²SCAN+rVV10 potentials and edges of a bulk crystal in our DFT code (40 atoms): 15 s on 16 vCPUs (AMD EPYC).", "HSE06 band edges of a bulk crystal in our DFT code (40 atoms): 206 s on 60 vCPUs (AMD EPYC).", "r²SCAN+rVV10 potentials and edges of a bulk crystal in our DFT code (28 atoms): 8 s on 16 vCPUs (AMD EPYC).", "HSE06 band edges of a bulk crystal in our DFT code (28 atoms): 12 s on 16 vCPUs (AMD EPYC).", "r²SCAN+rVV10 relaxation of a slab in our DFT code, 7 runs (100 to 268 atoms): 277 to 4,363 s each on 16 vCPUs (Intel Xeon).", "r²SCAN+rVV10 single point of a slab in our DFT code, 3 runs (268 atoms): 1,081 to 2,132 s each on 60 vCPUs (Intel Xeon).", "r²SCAN+rVV10 single point of a slab in our DFT code, 2 runs (100 atoms): 378 to 389 s each on 16 vCPUs (Intel Xeon).", "r²SCAN+rVV10 relaxation of a slab in our DFT code, 2 runs (168 atoms): 103 to 237 s each on 16 vCPUs (Intel Xeon).", "r²SCAN+rVV10 single point of a slab in our DFT code, 2 runs (168 atoms): 153 to 178 s each on 16 vCPUs (Intel Xeon)."]}